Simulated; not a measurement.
{"formula": "Hf6Sn2P", "space_group": "P-62m", "property": "plasma frequency and Fermi velocity", "method": {"name": "r²SCAN", "program": "The DFT code and BoltzTraP2 26.3.1", "known_error": "In our tests on 28 metals, its plasma frequencies missed the measured ones by 13% in the median and were mostly too high, most of all in the magnets Fe and FeSn, at 1.7 and 2.6 times the measured."}, "notes": ["BoltzTraP2 interpolated the bands from 247 irreducible k-points. The sums over the Fermi surface are at 300 K, without spin–orbit coupling. The plasma frequency is Drude's, unscreened. All electrons are taken to have one mean free path λ, which isn't calculated. Correlations that make electrons heavier are left out."], "values": {"plasma_frequency_eV": 2.52, "rms_fermi_velocity_1e5_m_per_s": 3.85, "resistivity_times_mean_free_path_1e-16_ohm_m2": 31.7, "lowest_plasma_frequency_eV": 1.64, "highest_plasma_frequency_eV": 3.69, "resistivity_times_mean_free_path_along_best_axis_1e-16_ohm_m2": 15.7, "resistivity_times_mean_free_path_along_worst_axis_1e-16_ohm_m2": 65.3}, "structure": {"cell": {"a": 7.509, "c": 3.781}, "sites": [["Hf", "3f", 0.2421, 0, 0], ["Hf", "3g", 0.6124, 0, 0.5], ["Sn", "2c", "1/3", "2/3", 0], ["P", "1b", 0, 0, 0.5]], "relaxed_in": "r²SCAN", "starting_structure": "a guess, made by putting other elements into a known structure and scaling its cell"}, "ground_state": {"method": "r²SCAN", "program": "dft", "energy_above_hull_meV_per_atom": 0, "magnetic_order": "none"}, "notes_on_the_results": {"notes": ["The plasma frequency is 1.64 eV in the ab plane and 3.69 along c, with a root mean square of 2.52. On their own k-mesh, these sums have 0.33 states per eV and atom at the Fermi level.", "The resistivity times λ is 65.3 × 10⁻¹⁶ Ω m² in the ab plane and 15.7 along c, with a harmonic mean of 31.7."]}, "run_times": {"this_property": ["r²SCAN single point with band energies, 2 runs (9 atoms, 297 k-points): 24 s (bands at 49 k-points) and 40 s (bands at 108 k-points) on 4 vCPUs (AMD EPYC).", "r²SCAN single point with band energies, 3 runs (9 atoms, 297 k-points): from 23 s (bands at 247 k-points) to 28 s (bands at 320 k-points) on 16 vCPUs (AMD EPYC), summing to 78 s.", "BoltzTraP2, band interpolation and Boltzmann transport, 3 runs (9 atoms, 6 bands): from 4 s (49 irreducible k-points) to 4 s (247 irreducible k-points) on 4 vCPUs (AMD EPYC), summing to 12 s.", "Together these used 26 vCPU-minutes."]}}